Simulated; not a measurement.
{"formula": "Nb3PdCu", "space_group": "I4mm", "property": "plasma frequency and Fermi velocity", "method": {"name": "r²SCAN", "program": "The DFT code and BoltzTraP2 26.3.1", "known_error": "In our tests on 28 metals, its plasma frequencies missed the measured ones by 13% in the median and were mostly too high, most of all in the magnets Fe and FeSn, at 1.7 and 2.6 times the measured."}, "notes": ["BoltzTraP2 interpolated the bands from 212 irreducible k-points. The sums over the Fermi surface are at 300 K, without spin–orbit coupling. The plasma frequency is Drude's, unscreened. All electrons are taken to have one mean free path λ, which isn't calculated. Correlations that make electrons heavier are left out."], "values": {"plasma_frequency_eV": 4.33, "rms_fermi_velocity_1e5_m_per_s": 4.34, "resistivity_times_mean_free_path_1e-16_ohm_m2": 12.8, "lowest_plasma_frequency_eV": 3.14, "highest_plasma_frequency_eV": 4.81, "resistivity_times_mean_free_path_along_best_axis_1e-16_ohm_m2": 10.1, "resistivity_times_mean_free_path_along_worst_axis_1e-16_ohm_m2": 27.7}, "structure": {"cell": {"a": 3.297, "c": 14.901}, "sites": [["Nb", "2a", 0, 0, 0], ["Nb", "2a", 0, 0, 0.2129], ["Nb", "2a", 0, 0, 0.6044], ["Pd", "2a", 0, 0, 0.8144], ["Cu", "2a", 0, 0, 0.4047]], "relaxed_in": "r²SCAN", "starting_structure": "a guess, made by putting other elements into a known structure and scaling its cell"}, "ground_state": {"method": "r²SCAN", "program": "dft", "energy_above_hull_meV_per_atom": 17, "magnetic_order": "none"}, "notes_on_the_results": {"notes": ["The plasma frequency is 4.81 eV in the ab plane and 3.14 along c, with a root mean square of 4.33. On their own k-mesh, these sums have 0.62 states per eV and atom at the Fermi level.", "The resistivity times λ is 10.1 × 10⁻¹⁶ Ω m² in the ab plane and 27.7 along c, with a harmonic mean of 12.8."]}, "run_times": {"this_property": ["r²SCAN single point with band energies, 3 runs (5 atoms, 576 k-points): from 18 s (bands at 108 k-points) to 30 s (bands at 320 k-points) on 4 vCPUs (AMD EPYC), summing to 72 s.", "BoltzTraP2, band interpolation and Boltzmann transport, 2 runs (5 atoms, 4 bands): 5 s (108 irreducible k-points) and 5 s (212 irreducible k-points) on 4 vCPUs (AMD EPYC).", "Together these used 5.5 vCPU-minutes."]}}